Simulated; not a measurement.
{"formula": "Li2RaP2", "space_group": "I4/mmm", "property": "band gap", "method": {"name": "HSE06, without phonons or spin–orbit coupling, but for the values that name the coupling", "program": "dft", "known_error": "In our tests on 27 semiconductors to which it gave under 1 eV, HSE06 missed the measured gap by 0.2 eV on average."}, "notes": ["The change that spin–orbit coupling makes to the gap is from HSE06 made self-consistent with it.", "Coordinates of k are in the reciprocal axes of the conventional cell.", "The remaining notes are on the crystal's structure and ground state.", "Nearly all the compounds of Ra from which the hull is built are copies of like elements' compounds, so a missing competing phase is likelier than usual."], "values": {"band_gap_eV": 0.93, "gap_type": "indirect", "valence_top_at": "zone-boundary point k = (0, 0, 1)", "conduction_bottom_at": "Γ", "least_direct_gap_eV": 0.97, "least_direct_gap_at": "zone-boundary point k = (0, 0, 1)", "band_gap_with_spin_orbit_eV": 0.91, "least_direct_gap_with_spin_orbit_eV": 0.95}, "structure": {"cell": {"a": 4.564, "c": 10.05}, "sites": [["Li", "4d", 0, 0.5, 0.25], ["Ra", "2a", 0, 0, 0], ["P", "4e", 0, 0, 0.3853]], "relaxed_in": "r²SCAN", "starting_structure": "a guess, made by putting other elements into another crystal's structure, with its cell estimated from like compounds, by learned potentials and a fit to DFT's volumes"}, "ground_state": {"method": "r²SCAN", "program": "dft", "energy_above_hull_meV_per_atom": 0, "band_gap_eV": 0.65, "band_gap_with_spin_orbit_eV": 0.64, "magnetic_order": "none"}, "run_times": {"this_property": ["HSE06 single point with band energies (5 atoms, 147 k-points, bands at 4 k-points): 13 s on 16 vCPUs (Intel Xeon).", "HSE06 single point (5 atoms, 32 k-points): 5 s on 16 vCPUs (Intel Xeon).", "HSE06+SOC single point (5 atoms, 32 k-points): 35 s on 16 vCPUs (Intel Xeon).", "Together these used 14 vCPU-minutes."]}}